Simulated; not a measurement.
{"series": "Covers on the 0.57 nm (001) film of TaP (TaAs type) whose faces are the two unlike sides of one cut, with the upper ending in Ta", "what_changes": "the element on its upper face, at 9.0 atoms per nm²", "about": "These values are gathered from the members' own records, and the series may have further members that aren't given here. A pair of members is compared in the methods that have both. The methods disagree on it if two put it in opposite orders, each by more than any stated margin, and it's otherwise too close to tell if one is within that margin. Signs are counted likewise. A percentage is null where the mean size is within the margin. Agreement between methods doesn't show that they're right.", "quantities": [{"quantity": "the change in the ballistic conductance along [100], in % of the bare film's", "methods_and_checks": ["Plane-wave DFT in VASP, for perfect, free-standing cuts through the crystal, relaxed in r²SCAN, and scaled to each other method's lattice. The cover has one atom in each repeat of the bare film, or 9.0 per nm². It's perfectly ordered, so it changes the bands but scatters nothing. Its atoms lie 3.3 Å apart, in rows that are 3.3 Å apart and run at 0° to [100] and 90° to [010]. PBEsol+SOC has spin–orbit coupling. Sizes are nominal. The ballistic conductance counts the open channels at 300 K, and isn't a resistivity. It hasn't been checked against measurements."], "members": [{"member": "Cl", "note": "Of the bare film. It has moments in r²SCAN, unlike the bulk in these runs. r²SCAN tends to overestimate a metal's moments, so they may be too large or spurious. Of the bare film. The methods differ by over half on the largest moment, which is part of their spread.", "r²SCAN": 114.0, "PBEsol": 3.0, "RPBE": 11.0}, {"member": "F", "note": "Of the bare film. It has moments in r²SCAN, unlike the bulk in these runs. r²SCAN tends to overestimate a metal's moments, so they may be too large or spurious. Of the bare film. The methods differ by over half on the largest moment, which is part of their spread.", "r²SCAN": 115.0, "PBEsol": 4.0, "RPBE": 11.0}, {"member": "H", "note": "The density hadn't fully settled in the relaxation's last step, so the structure and the moments that are listed with it are less sure. It has moments in r²SCAN, unlike the bulk in these runs. r²SCAN tends to overestimate a metal's moments, so they may be too large or spurious. The methods differ by over half on the largest moment, which is part of their spread. In RPBE two starts ended in different states of the spins. ", "r²SCAN": 25.0, "PBEsol": -8.0, "RPBE": -2.0}, {"member": "N", "note": "Of the bare film. It has moments in r²SCAN, unlike the bulk in these runs. r²SCAN tends to overestimate a metal's moments, so they may be too large or spurious. Of the bare film. The methods differ by over half on the largest moment, which is part of their spread.", "r²SCAN": 87.0, "PBEsol": -5.0, "RPBE": -1.0}, {"member": "O", "note": "Of the bare film. It has moments in r²SCAN, unlike the bulk in these runs. r²SCAN tends to overestimate a metal's moments, so they may be too large or spurious. Of the bare film. The methods differ by over half on the largest moment, which is part of their spread.", "r²SCAN": 5.0, "PBEsol": -44.0, "RPBE": -42.0}], "agreement": {"margin": 3.0, "all methods": {"on_each_member's_sign": {"agree": 1, "disagree": 3, "too_close_to_tell": 1}, "on_each_pair's_order": {"agree": 8, "disagree": 0, "too_close_to_tell": 2}}, "PBEsol against r²SCAN": {"on_each_member's_sign": {"agree": 1, "disagree": 3, "too_close_to_tell": 1}, "on_each_pair's_order": {"agree": 8, "disagree": 0, "too_close_to_tell": 2}, "mean_difference": -79.2, "mean_absolute_difference_as_percent_of_the_mean_size": 114.5, "mean_absolute_difference_in_changes_between_members_as_percent_of_their_mean_size": 70.6}, "RPBE against r²SCAN": {"on_each_member's_sign": {"agree": 2, "disagree": 1, "too_close_to_tell": 2}, "on_each_pair's_order": {"agree": 8, "disagree": 0, "too_close_to_tell": 2}, "mean_difference": -73.8, "mean_absolute_difference_as_percent_of_the_mean_size": 106.6, "mean_absolute_difference_in_changes_between_members_as_percent_of_their_mean_size": 68.0}}}, {"quantity": "the change in the ballistic conductance along [010], in % of the bare film's", "methods_and_checks": ["Plane-wave DFT in VASP, for perfect, free-standing cuts through the crystal, relaxed in r²SCAN, and scaled to each other method's lattice. The cover has one atom in each repeat of the bare film, or 9.0 per nm². It's perfectly ordered, so it changes the bands but scatters nothing. Its atoms lie 3.3 Å apart, in rows that are 3.3 Å apart and run at 0° to [100] and 90° to [010]. PBEsol+SOC has spin–orbit coupling. Sizes are nominal. The ballistic conductance counts the open channels at 300 K, and isn't a resistivity. It hasn't been checked against measurements."], "members": [{"member": "Cl", "note": "Of the bare film. It has moments in r²SCAN, unlike the bulk in these runs. r²SCAN tends to overestimate a metal's moments, so they may be too large or spurious. Of the bare film. The methods differ by over half on the largest moment, which is part of their spread.", "r²SCAN": -4.0, "PBEsol": -38.0, "RPBE": -44.0}, {"member": "F", "note": "Of the bare film. It has moments in r²SCAN, unlike the bulk in these runs. r²SCAN tends to overestimate a metal's moments, so they may be too large or spurious. Of the bare film. The methods differ by over half on the largest moment, which is part of their spread.", "r²SCAN": -18.0, "PBEsol": -46.0, "RPBE": -50.0}, {"member": "H", "note": "The density hadn't fully settled in the relaxation's last step, so the structure and the moments that are listed with it are less sure. It has moments in r²SCAN, unlike the bulk in these runs. r²SCAN tends to overestimate a metal's moments, so they may be too large or spurious. The methods differ by over half on the largest moment, which is part of their spread. In RPBE two starts ended in different states of the spins. ", "r²SCAN": -16.0, "PBEsol": -34.0, "RPBE": -33.0}, {"member": "N", "note": "Of the bare film. It has moments in r²SCAN, unlike the bulk in these runs. r²SCAN tends to overestimate a metal's moments, so they may be too large or spurious. Of the bare film. The methods differ by over half on the largest moment, which is part of their spread.", "r²SCAN": 124.0, "PBEsol": 33.0, "RPBE": 29.0}, {"member": "O", "note": "Of the bare film. It has moments in r²SCAN, unlike the bulk in these runs. r²SCAN tends to overestimate a metal's moments, so they may be too large or spurious. Of the bare film. The methods differ by over half on the largest moment, which is part of their spread.", "r²SCAN": 35.0, "PBEsol": -14.0, "RPBE": -19.0}], "agreement": {"margin": 3.0, "all methods": {"on_each_member's_sign": {"agree": 4, "disagree": 1}, "on_each_pair's_order": {"agree": 8, "disagree": 1, "too_close_to_tell": 1}}, "PBEsol against r²SCAN": {"on_each_member's_sign": {"agree": 4, "disagree": 1}, "on_each_pair's_order": {"agree": 8, "disagree": 1, "too_close_to_tell": 1}, "mean_difference": -44.0, "mean_absolute_difference_as_percent_of_the_mean_size": 111.7, "mean_absolute_difference_in_changes_between_members_as_percent_of_their_mean_size": 49.9}, "RPBE against r²SCAN": {"on_each_member's_sign": {"agree": 4, "disagree": 1}, "on_each_pair's_order": {"agree": 8, "disagree": 1, "too_close_to_tell": 1}, "mean_difference": -47.6, "mean_absolute_difference_as_percent_of_the_mean_size": 120.8, "mean_absolute_difference_in_changes_between_members_as_percent_of_their_mean_size": 53.1}}}]}